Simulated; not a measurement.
{"series": "Guests at the (10-11)[1-210] symmetric tilt boundary of Ru (hcp)", "what_changes": "the guest", "about": "These values are gathered from the members' own records, and the series may have further members that aren't given here. A pair of members is compared in the methods that have both. The methods disagree on it if two put it in opposite orders, each by more than any stated margin, and it's otherwise too close to tell if one is within that margin. Signs are counted likewise. A percentage is null where the mean size is within the margin. Agreement between methods doesn't show that they're right.", "quantities": [{"quantity": "segregation energy, in eV: the guest's lowest form at the boundary less its lowest in the bulk, so negative where it's bound", "methods_and_checks": [{"for": ["H", "B", "C", "N", "O", "F", "Mg", "Al", "Si", "P", "S", "Cl", "Ar", "Sc", "Ti", "Ni", "Cu", "Zn", "Ga", "Ge", "Y", "Zr", "Nb", "Mo", "Pd", "Ag", "In", "Sn", "Sb", "Hf", "Ta", "W", "Re", "Pt"], "about": "r²SCAN relaxations, from a learned potential's search, with the other methods as single points on those structures, scaled to their own lattices. They're at 0 K, with one guest in a small periodic cell. In our tests on 14 cases in metals, twice the area moved the lowest segregation energy by 0.04 eV on average (6% of the mean size, and at most 0.20 eV), and the change in the work of separation by 0.05 eV on average (5% of the mean size, and at most 0.39 eV). Harder searches on other potentials found a form over 0.05 eV lower, in the bulk or at the boundary, in none of 40 random cases, and on the faces in 1 of 40. This sort missed its lab check, of segregation energies in metals. Differences between guests' enthalpies in one metal were off by 0.43 eV, or 139% of their measured size. The median of three of our higher-energy boundaries stood for a polycrystal. Ours is the lowest site's energy at 0 K, while a measurement is made hot, and averages over many sites."}, {"for": ["Cr", "Mn", "Co"], "about": "r²SCAN relaxations, from a learned potential's search, with the other methods as single points on those structures, scaled to their own lattices. They're at 0 K, with one guest in a small periodic cell. In our tests on 14 cases in metals, twice the area moved the lowest segregation energy by 0.04 eV on average (6% of the mean size, and at most 0.20 eV), and the change in the work of separation by 0.05 eV on average (5% of the mean size, and at most 0.39 eV). Harder searches on other potentials found a form over 0.05 eV lower, in the bulk or at the boundary, in none of 40 random cases, and on the faces in 1 of 40. This sort missed its lab check, of segregation energies in metals. Differences between guests' enthalpies in one metal were off by 0.43 eV, or 139% of their measured size. The median of three of our higher-energy boundaries stood for a polycrystal. Ours is the lowest site's energy at 0 K, while a measurement is made hot, and averages over many sites."}], "members": [{"member": "H", "r²SCAN": -0.06, "PBEsol": -0.07, "RPBE": -0.06}, {"member": "B", "r²SCAN": -0.52, "RPBE": -0.46}, {"member": "C", "r²SCAN": -0.45, "PBEsol": -0.45, "RPBE": -0.38}, {"member": "N", "r²SCAN": -0.69, "PBEsol": -0.7, "RPBE": -0.63}, {"member": "O", "r²SCAN": -0.85, "PBEsol": -0.88, "RPBE": -0.77}, {"member": "F", "r²SCAN": -0.73, "PBEsol": -0.73, "RPBE": -0.7}, {"member": "Mg"}, {"member": "Al", "RPBE": -0.46}, {"member": "Si", "r²SCAN": -0.84, "PBEsol": -0.84, "RPBE": -0.78}, {"member": "P", "r²SCAN": -1.13, "PBEsol": -1.13, "RPBE": -1.05}, {"member": "S", "r²SCAN": -1.06, "PBEsol": -1.11, "RPBE": -0.96}, {"member": "Cl", "r²SCAN": -0.69, "PBEsol": -0.71, "RPBE": -0.61}, {"member": "Ar", "r²SCAN": -0.96, "PBEsol": -0.9, "RPBE": -0.86}, {"member": "Sc", "PBEsol": -0.49, "RPBE": -0.46}, {"member": "Ti", "r²SCAN": -0.25, "PBEsol": -0.27, "RPBE": -0.25}, {"member": "Cr", "r²SCAN": -0.22, "RPBE": -0.27}, {"member": "Mn", "r²SCAN": -0.24, "RPBE": -0.25}, {"member": "Co", "r²SCAN": -0.43, "PBEsol": -0.44, "RPBE": -0.37}, {"member": "Ni", "r²SCAN": -0.48, "PBEsol": -0.5, "RPBE": -0.42}, {"member": "Cu"}, {"member": "Zn"}, {"member": "Ga", "r²SCAN": -0.59, "PBEsol": -0.6, "RPBE": -0.52}, {"member": "Ge", "r²SCAN": -0.71, "PBEsol": -0.71, "RPBE": -0.64}, {"member": "Y", "r²SCAN": -0.77, "PBEsol": -0.79, "RPBE": -0.73}, {"member": "Zr", "r²SCAN": -0.59, "PBEsol": -0.61}, {"member": "Nb", "r²SCAN": -0.41, "PBEsol": -0.42, "RPBE": -0.37}, {"member": "Mo", "r²SCAN": -0.23, "PBEsol": -0.24, "RPBE": -0.21}, {"member": "Pd", "r²SCAN": -0.14, "PBEsol": -0.12, "RPBE": -0.14}, {"member": "Ag"}, {"member": "In", "r²SCAN": -0.34, "PBEsol": -0.35, "RPBE": -0.34}, {"member": "Sn", "r²SCAN": -0.23, "PBEsol": -0.25, "RPBE": -0.23}, {"member": "Sb", "PBEsol": -0.33}, {"member": "Hf", "r²SCAN": -0.52, "RPBE": -0.5}, {"member": "Ta", "r²SCAN": -0.37, "PBEsol": -0.4, "RPBE": -0.35}, {"member": "W", "r²SCAN": -0.21, "PBEsol": -0.24, "RPBE": -0.19}, {"member": "Re", "r²SCAN": -0.07, "PBEsol": -0.09, "RPBE": -0.06}, {"member": "Pt", "r²SCAN": -0.07, "PBEsol": -0.06, "RPBE": -0.06}]}, {"quantity": "change in the ideal work of separation, in eV for each guest, when the boundary is parted into two free faces, with the guest in its lowest form on or just under either face", "methods_and_checks": [{"for": ["H", "B", "C", "N", "O", "F", "Mg", "Al", "Si", "P", "S", "Cl", "Ar", "Sc", "Ti", "Ni", "Cu", "Zn", "Ga", "Ge", "Y", "Zr", "Nb", "Mo", "Pd", "Ag", "In", "Sn", "Sb", "Hf", "Ta", "W", "Pt"], "about": "r²SCAN relaxations, from a learned potential's search, with the other methods as single points on those structures, scaled to their own lattices. They're at 0 K, with one guest in a small periodic cell. In our tests on 14 cases in metals, twice the area moved the lowest segregation energy by 0.04 eV on average (6% of the mean size, and at most 0.20 eV), and the change in the work of separation by 0.05 eV on average (5% of the mean size, and at most 0.39 eV). Harder searches on other potentials found a form over 0.05 eV lower, in the bulk or at the boundary, in none of 40 random cases, and on the faces in 1 of 40. This sort passed its lab check, of the sign of a guest's effect on cohesion in metals. Most of those measurements are loose, and the size of the change is unchecked."}, {"for": ["Cr", "Mn", "Co"], "about": "r²SCAN relaxations, from a learned potential's search, with the other methods as single points on those structures, scaled to their own lattices. They're at 0 K, with one guest in a small periodic cell. In our tests on 14 cases in metals, twice the area moved the lowest segregation energy by 0.04 eV on average (6% of the mean size, and at most 0.20 eV), and the change in the work of separation by 0.05 eV on average (5% of the mean size, and at most 0.39 eV). Harder searches on other potentials found a form over 0.05 eV lower, in the bulk or at the boundary, in none of 40 random cases, and on the faces in 1 of 40. This sort passed its lab check, of the sign of a guest's effect on cohesion in metals. Most of those measurements are loose, and the size of the change is unchecked."}], "members": [{"member": "H", "r²SCAN": -0.96, "PBEsol": -0.89, "RPBE": -0.88}, {"member": "B", "r²SCAN": -1.76, "PBEsol": -1.74, "RPBE": -1.53}, {"member": "C", "r²SCAN": -1.84, "PBEsol": -1.81, "RPBE": -1.67}, {"member": "N", "r²SCAN": -2.29, "PBEsol": -2.3, "RPBE": -2.21}, {"member": "O", "r²SCAN": -3.39, "PBEsol": -3.58, "RPBE": -3.47}, {"member": "F", "r²SCAN": -4.48, "PBEsol": -4.71, "RPBE": -4.39}, {"member": "Mg", "r²SCAN": -1.57, "PBEsol": -1.78, "RPBE": -1.35}, {"member": "Al", "r²SCAN": -0.62, "PBEsol": -0.73, "RPBE": -0.53}, {"member": "Si", "r²SCAN": -0.6, "PBEsol": -0.63, "RPBE": -0.53}, {"member": "P", "r²SCAN": -2.22, "PBEsol": -2.02, "RPBE": -2.08}, {"member": "S", "r²SCAN": -4.16, "PBEsol": -3.96, "RPBE": -3.95}, {"member": "Cl", "r²SCAN": -5.86, "PBEsol": -5.6, "RPBE": -5.6}, {"member": "Ar", "r²SCAN": -8.11, "PBEsol": -7.88, "RPBE": -8.13}, {"member": "Sc", "r²SCAN": -1.25, "PBEsol": -1.37, "RPBE": -1.11}, {"member": "Ti", "r²SCAN": -0.17, "PBEsol": -0.25, "RPBE": -0.11}, {"member": "Cr", "r²SCAN": -0.09}, {"member": "Mn", "r²SCAN": -0.53, "PBEsol": 0.1, "RPBE": -0.18}, {"member": "Co", "r²SCAN": -0.15, "PBEsol": 0.16, "RPBE": 0.04}, {"member": "Ni", "r²SCAN": -0.17, "PBEsol": -0.21, "RPBE": -0.24}, {"member": "Cu", "r²SCAN": -0.58, "PBEsol": -0.62, "RPBE": -0.64}, {"member": "Zn", "r²SCAN": -0.93, "PBEsol": -1.0, "RPBE": -0.96}, {"member": "Ga", "r²SCAN": -1.04, "PBEsol": -1.11, "RPBE": -1.02}, {"member": "Ge", "r²SCAN": -1.39, "PBEsol": -1.34, "RPBE": -1.31}, {"member": "Y", "r²SCAN": -2.87, "PBEsol": -2.93, "RPBE": -2.56}, {"member": "Zr", "r²SCAN": -1.01, "PBEsol": -1.08, "RPBE": -0.81}, {"member": "Nb", "r²SCAN": -0.05, "PBEsol": -0.1, "RPBE": 0.05}, {"member": "Mo", "r²SCAN": -0.06, "PBEsol": -0.04, "RPBE": -0.06}, {"member": "Pd", "r²SCAN": -0.99, "PBEsol": -0.98, "RPBE": -0.97}, {"member": "Ag", "r²SCAN": -1.83, "PBEsol": -1.75, "RPBE": -1.95}, {"member": "In", "r²SCAN": -2.29, "PBEsol": -2.38, "RPBE": -2.18}, {"member": "Sn", "r²SCAN": -2.46, "PBEsol": -2.52, "RPBE": -2.28}, {"member": "Sb", "r²SCAN": -3.03, "PBEsol": -2.95, "RPBE": -2.83}, {"member": "Hf", "r²SCAN": -0.65, "PBEsol": -0.78}, {"member": "Ta", "r²SCAN": 0.05, "PBEsol": 0.09, "RPBE": 0.05}, {"member": "W", "r²SCAN": -0.09, "PBEsol": -0.05, "RPBE": -0.09}, {"member": "Pt", "r²SCAN": -0.78, "PBEsol": -0.77, "RPBE": -0.77}]}]}